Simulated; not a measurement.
{"formula": "MgGa4O7", "space_group": "C2/c", "property": "effective masses", "method": {"name": "r²SCAN without spin–orbit coupling or phonons, as the bare bands' conductivity masses, averaged over each edge's carriers at 300 K", "program": "The DFT code and BoltzTraP2 26.3.1", "known_error": "We have no test on bands as narrow as its holes', whose masses depend strongly on the functional, and whose real carriers often hop as small polarons, while in our tests the electrons' masses of 12 semiconductors were 8% off HSE06's."}, "notes": ["A carrier's mass is the harmonic mean over directions.", "The distance to the next band is the least at one k-point, among the states within 0.1 eV of the edge.", "The remaining notes are on the crystal's structure and ground state.", "The gap in r²SCAN is typically 20 to 30% too narrow, by our tests."], "structure": {"cell": {"a": 12.581, "b": 8.856, "c": 5.471, "beta": 104.97}, "sites": [["Mg", "4e", 0, 0.2194, 0.25], ["Ga", "8f", 0.1212, 0.4359, 0.7133], ["Ga", "8f", 0.1465, 0.0836, 0.8319], ["O", "4e", 0, 0.4541, 0.25], ["O", "8f", 0.1014, 0.2414, 0.6141], ["O", "8f", 0.1053, 0.0849, 0.1302], ["O", "8f", 0.1994, 0.4364, 0.0553]], "relaxed_in": "r²SCAN", "starting_structure": "a guess, made by putting other elements into another crystal's structure, and relaxing or resizing it with learned potentials"}, "values": {"electron_mass_mₑ": 0.34, "electron_masses_by_direction_mₑ": {"normal to the ab plane": 0.33, "along b": 0.34, "along a": 0.34}, "electron_density_of_states_mass_mₑ": 0.33, "effective_density_of_conduction_states_at_300_K_per_cm3": 4.8e+18, "conduction_bottom_at": "Γ", "distance_to_the_next_conduction_band_eV": 3.15, "hole_mass_mₑ": 4.3, "hole_masses_by_direction_mₑ": {"at 24° from the normal to the bc plane": 2.2, "at 24° from c": 8.6, "along b": 9.0}, "hole_density_of_states_mass_mₑ": 4.0, "effective_density_of_valence_states_at_300_K_per_cm3": 2e+20, "valence_top_at": "Γ", "distance_to_the_next_valence_band_eV": 0.02}, "ground_state": {"method": "r²SCAN", "program": "dft", "energy_above_hull_meV_per_atom": 41, "magnetic_order": "none"}, "run_times": {"this_property": ["r²SCAN single point with band energies, 6 runs (24 atoms, 36 k-points): from 11 s (bands at 51 k-points) to 26 s (bands at 260 k-points) on 16 vCPUs, summing to 1.9 min.", "BoltzTraP2, band interpolation and Boltzmann transport (24 atoms, 8 bands, 556 irreducible k-points): 25 s on 4 vCPUs (AMD EPYC).", "Together these used 31 vCPU-minutes."]}}